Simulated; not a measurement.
{"reaction": "SiBr2Cl2 + HCl → SiBrCl3 + HBr", "what": "Protolysis in the gas: the Cl of HCl takes the place of Br on Si, and that leaves with its H.", "about": "One reaction of two uncharged molecules in the gas. The first is a precursor for atomic layer or chemical vapour deposition, a fragment of one or the product of its earlier exchanges, and the other a co-reactant, etchant, by-product or radical that it may meet. Such reactions run where doses overlap, and are only analogues of those on a surface. The reaction was listed by rule, so the same pair may react faster in another way, and its molecules may never have been made. Each is taken as a monomer, though some, such as BH3 and many of Al's, dimerise. Formulas show which atoms are joined, and no multiple bonds.", "method": {"program": "PySCF 2.15.1, in Gaussian basis sets with density fitting. Elements beyond Kr have scalar-relativistic core potentials, and lighter ones no relativity.", "search": "The learned potential OrbMol-v2 searched each molecule's shapes, conformers and spins. It sought the path from random guesses with the bonds half made, and by drawing the free molecules together, and followed each saddle down on both sides. Isomers of one complex are taken to interconvert freely.", "structures": "The lowest few forms of each molecule and the lowest path's saddles were relaxed in ωB97X-D3(BJ), in def2-TZVP with def2-SVP on C and H. So were that path's intermediates, and the reactants' complex and the deepest one where the potential binds them by over 34 kJ/mol, in one whole spin. That functional also gave the harmonic vibrations (by finite differences), the dipoles, the Mayer bond orders and the Hirshfeld charges, whose free atoms are spherical, spin-restricted Hartree–Fock ones.", "energies": "Single points on those structures in def2-TZVPD, with no counterpoise correction. ωB97M-V is the main method, and each molecule has the spin that is lowest in it. Open shells are unrestricted, and so is a singlet saddle, pair's complex or molecule with a partly filled d shell, where ωB97X-D3(BJ) finds that lower. Those states were tested for stability only in that functional, from which the others start. The d⁰ molecules of Cr, Ru and Os were tested too, unless a doubt says otherwise, but are taken as open shells only where all four functionals prefer that by 8 kJ/mol or more, since exact exchange favours it. Other singlet molecules are restricted and untested. r²SCAN has no exact exchange, and usually puts barriers too low. Spin–orbit coupling is left out, but for the levels of free O, OH and halogen atoms, which are from separate first-order PBE0 runs in our DFT code.", "CCSD(T)": "On restricted Hartree–Fock orbitals with a frozen core, in def2-TZVPP, plus MP2's change on going to def2-QZVPP. It isn't extrapolated to a complete basis. Transition metals' outer s and p shells, and the d shells of Ga to Br and In to I, are correlated in these valence bases with no counterpoise correction, which overbinds their saddles and complexes (by up to 26 kJ/mol, or 39%, in a few tests in MP2).", "thermal_terms": "Ideal gases at 1 bar, of rigid rotors with unscaled harmonic vibrations, each in one conformer. The entropy of modes under about 100 cm⁻¹ is damped by Grimme's formula. All the methods share these terms.", "rates": "Transition-state theory from the free reactants over each saddle, with Eckart's tunnelling. That is in series with their meeting, as hard spheres 5 Å across, and with the products' parting, by detailed balance with such a meeting (or for a single product, with its falling apart at kT/h). They're forward rates, in the limit of high pressure, with any complex in a steady state. An error of 10 kJ/mol changes one eightfold at 300 °C. The shared entropies' error can be tenfold too, and isn't in the spread."}, "known_errors": ["Against measurements on small molecules, ωB97M-V missed three of our five marks. Its reaction enthalpies are off by 7 kJ/mol on average (8%) in 27 cases with no transition metal, which passed, and by 20 (24%) in 14 with one, which missed. Its 16 rates of abstraction are off threefold on average, which passed. Its 12 other rates are off twentyfold, and their changes between like cases by 106%, which missed. The worst are its only two of transition metals: Ti(NMe2)4 with NH3 is ten million times too slow, for no known reason, and Fe(CO)4 with H2, which changes spin, 20,000 times too fast. Its 20 activation energies are off by 7 kJ/mol (42%), which missed. In that order CCSD(T), which lacks that Ti case, is off by 6%, 16%, elevenfold, eightfold and 21%. Four more cases have no calculated rate. Nearly all the rates are of silanes and germanes, and none is of Mo, W, Ru, Rh or Ir, nor of an exchange between centres, a silylation, an addition to an oxo or a transfer of O.", "In 47 random cases with a rate, most of them small, a separate search from other random starts gave one over ten times higher in 1 (2%), by 300,000 times, and over ten times lower in 2.", "DFT refines only the potential's lowest saddle for a stage, unless that fails. "], "molecules": {"SiBr2Cl2": {"spin": "singlet", "reacting_bonds": ["Si–Br 2.18 Å, order 1.25"], "charges_e": ["Si +0.30"], "dipole_D": 0.11, "symmetry_number": 2}, "HCl": {"spin": "singlet", "reacting_bonds": ["H–Cl 1.28 Å, order 0.99"], "dipole_D": 1.26, "symmetry_number": 1}, "SiBrCl3": {"spin": "singlet", "reacting_bonds": ["Si–Cl 2.02 Å, order 1.26"], "charges_e": ["Si +0.32"], "dipole_D": 0.09, "symmetry_number": 3}, "HBr": {"spin": "singlet", "reacting_bonds": ["H–Br 1.42 Å, order 0.99"], "dipole_D": 0.95, "symmetry_number": 1}}, "reaction_enthalpy_at_298_K_kJ_mol": {"ωB97M-V": -7.3, "PW6B95-D3(BJ)": -5.9, "PBE0-D3(BJ)": -4.9, "r²SCAN-D4": -7.6, "CCSD(T)": -5.6, "range": "2.7 kJ/mol, of values near zero", "signs": "agree"}, "of_which_zero_point_kJ_mol": -0.4, "reaction_entropy_at_298_K_J_mol_K": -2.5, "ωB97M-V_reaction_free_energy_at_1_bar_kJ_mol": {"100 °C": -6.5, "200 °C": -6.4, "300 °C": -6.3, "400 °C": -6.2}, "paths": [{"whole_spin": "singlet", "tries": 192, "path": "The lowest found. A lower one may exist.", "stages": [{"saddle_between": "the reactants' complex and the products' complex, by descents in DFT", "imaginary_mode_cm-1": "409i", "enthalpy_over_the_free_reactants_at_298_K_kJ_mol": {"ωB97M-V": 163.7, "PW6B95-D3(BJ)": 155.0, "PBE0-D3(BJ)": 145.9, "r²SCAN-D4": 144.7, "CCSD(T)": 171.9, "range": "27.2 kJ/mol, 17% of their mean size", "signs": "agree"}, "of_which_zero_point_kJ_mol": -1.2, "entropy_at_298_K_J_mol_K": -139.8, "parting": ["Si–Br 2.50 Å, order 0.74", "H–Cl 1.41 Å, order 0.65"], "forming": ["Si–Cl 2.33 Å, order 0.69", "H–Br 1.85 Å, order 0.30"], "charge_on_the_first_reactants_atoms_e": -0.17, "structure_Å": "Cl 0.00 0.00 0.00; Si 0.50 1.03 1.68; Cl 0.21 2.96 0.95; Br 1.54 -1.04 2.63; Br -0.88 1.13 3.38; Cl 2.73 1.65 1.95; H 2.79 0.32 2.43"}]}], "rates": {"°C": [100, 200, 300, 400], "log10_rate_constant_cm3_per_molecule_and_s": {"ωB97M-V": [-36.6, -31.6, -28.4, -26.0], "PW6B95-D3(BJ)": [-35.4, -30.7, -27.6, -25.4], "PBE0-D3(BJ)": [-34.1, -29.7, -26.7, -24.7], "r²SCAN-D4": [-34.0, -29.5, -26.6, -24.6], "CCSD(T)": [-37.8, -32.5, -29.1, -26.7], "range": [3.8, 3.0, 2.5, 2.1]}, "ωB97M-V_log10_chance_per_collision": [-27.2, -22.3, -19.0, -16.8], "ωB97M-V_limited_at_300_°C_by": "a saddle", "ωB97M-V_tunnelling_factor_at_the_highest_saddle": [1.1, 1.1, 1.0, 1.0]}, "run_times": ["search over shapes, conformers and spins, with the learned potential OrbMol-v2, 4 runs (2 to 5 atoms): 10 to 14 s each on 4 vCPUs (AMD EPYC, Intel Xeon).", "ωB97X-D3(BJ) relaxations and vibrations, and single points in four functionals, in PySCF, 2 runs (5 atoms): 165 to 172 s each on 8 vCPUs (AMD EPYC).", "ωB97X-D3(BJ) relaxations and vibrations, and single points in four functionals, in PySCF, 2 runs (2 atoms): 8 to 10 s each on 4 vCPUs (AMD EPYC).", "search for a reaction's path, with the learned potential OrbMol-v2, 2 runs (7 atoms): 108 to 196 s each on 16 vCPUs (AMD EPYC).", "ωB97X-D3(BJ) saddle search and vibrations, and single points in four functionals, in PySCF (7 atoms): 1,745 s on 8 vCPUs (AMD EPYC).", "CCSD(T) in a triple-zeta basis, and MP2 in that and a quadruple-zeta one, in PySCF (7 atoms): 576 s on 16 vCPUs (AMD EPYC).", "CCSD(T) in a triple-zeta basis, and MP2 in that and a quadruple-zeta one, in PySCF, 2 runs (5 atoms): 267 to 506 s each on 8 vCPUs (AMD EPYC).", "CCSD(T) in a triple-zeta basis, and MP2 in that and a quadruple-zeta one, in PySCF, 2 runs (2 atoms): 4 to 6 s each on 4 vCPUs (AMD EPYC)."]}